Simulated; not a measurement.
{"formula": "Ba4Ir3TaO12", "space_group": "R-3m", "property": "surface energy and band edges", "of": {"face": "(1 0 -1 1)", "terminations": ["BaO, with 2 O at 0.41 Å and Ta at 1.41 Å beneath it as cut", "BaO, with 2 O at 1.24 Å beneath it as cut"]}, "method": {"name": "r²SCAN on a slab, with HSE06 for the band edges that are marked so", "program": "dft", "known_error": "We haven't tested such a face's values against measurement."}, "notes": ["The surface stress is rough: in our test on one face of a metal, it went from 0.8 to 1.9 N/m with the mesh and the thickness.", "The cut isn't flat, but goes round some atoms.", "The cut breaks 32.1 Ba–O (2.77 to 3.05 Å) and 5.4 Ir–O (2.05 Å) bonds per nm², for the two new faces together.", "The slab's two sides differ, so its energy and stress are their means, and any pair of numbers is in the order of the terminations.", "The slab is bare and stoichiometric. A learned potential (PET-OMat) chose its cut and starting positions, from which r²SCAN relaxed it, with its middle held. A reconstruction may have been missed.", "The values leave out spin–orbit coupling."], "caution": "Some of these results are doubtful; see the notes after them.", "structure": {"cell": {"a": 5.784, "c": 28.613}, "sites": [["Ba", "6c", 0, 0, 0.2145], ["Ba", "6c", 0, 0, 0.3706], ["Ir", "3a", 0, 0, 0], ["Ir", "6c", 0, 0, 0.0877], ["Ta", "3b", 0, 0, 0.5], ["O", "18h", 0.1598, 0.8402, 0.9563], ["O", "18h", 0.1632, 0.8368, 0.5394]], "relaxed_in": "r²SCAN", "starting_structure": "a guess, made by putting other elements into another crystal's structure, and relaxing or resizing it with learned potentials", "slab": {"atoms": 100, "thickness_A": 24.7, "surface_cell": {"a": 5.78, "b": 10.11, "gamma": 106.6}}}, "values": {"mean_surface_energy_J_per_m2": 1.47, "ionisation_energy_eV": null, "electron_affinity_eV": null, "mean_tensile_surface_stress_averaged_over_directions_N_per_m": -0.3, "outer_atoms_move_out_from_slab_middle_A": [{"O": -0.35, "Ba": -0.09}, {"O": 0.07, "Ba": -0.04}]}, "ground_state": {"method": "r²SCAN", "program": "dft", "energy_above_hull_meV_per_atom": 0, "magnetic_order": "none"}, "notes_on_the_results": {"notes": ["Once relaxed, the slab seems to have an electric field inside, which tilts its levels from one face to the other. So its levels are unreliable, and aren't given as values.", "The slab has no gap, because its faces have states of their own or charge passes between them. Moments or a larger reconstruction could open a gap and lower the energy.", "The remaining notes are on the crystal's structure and ground state.", "In r²SCAN, a gap as narrow as this crystal's is often half the real one, or less."]}, "run_times": {"this_property": ["The learned potential PET-OMat, first guess at the structure, which DFT may not use (20 atoms): 11 s on 4 vCPUs (AMD EPYC).", "The learned potential PET-OMat, screening and relaxations of candidate slabs, 4 runs: from 2.6 min (at most 200 atoms, 1 face) to 6.9 min (at most 128 atoms, 13 faces) on 16 vCPUs, summing to 19 min.", "r²SCAN relaxation in a fixed cell, 10 runs (cell with vacuum): from 68 s (60 atoms, 16 k-points, 11 steps) to 8.8 min (100 atoms, 28 k-points, 7 steps) on 16 vCPUs, summing to 29 min.", "r²SCAN single point, 19 runs: from 20 s (60 atoms, 6 k-points, cell with vacuum) to 12 min (100 atoms, 60 k-points, cell with vacuum) on 16 vCPUs, summing to 47 min.", "r²SCAN single point, 3 runs (20 atoms): from 35 s (120 k-points) to 54 s (135 k-points) on 4 vCPUs (Intel Xeon), summing to 2.1 min.", "r²SCAN single point (200 atoms, 30 k-points, cell with vacuum): 8.0 min on 32 vCPUs (Intel Xeon).", "r²SCAN single point with band energies, 2 runs (100 atoms, 15 k-points, bands at 18 k-points, cell with vacuum): 1.8 to 3.1 min each on 16 vCPUs (Intel Xeon).", "r²SCAN single point with band energies (20 atoms, 64 k-points, bands at 1 k-point): 12 s on 4 vCPUs (Intel Xeon).", "HSE06 single point, 5 runs: from 33 s (20 atoms, 64 k-points) to 7.1 min (60 atoms, 8 k-points, cell with vacuum) on 16 vCPUs, summing to 18 min.", "Together these used 36 vCPU-hours.", "These runs were for 5 cuts of its faces together."]}}